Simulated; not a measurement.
{"series": "Interstitial Cl at the dislocations of Nb", "what_changes": "the dislocation", "about": "These values are gathered from the members' own records, and the series may have further members that aren't given here. A pair of members is compared in the methods that have both. The methods disagree on it if two put it in opposite orders, each by more than any stated margin, and it's otherwise too close to tell if one is within that margin. Signs are counted likewise. A percentage is null where the mean size is within the margin. Agreement between methods doesn't show that they're right.", "quantities": [{"quantity": "the binding energy at the best place found, in eV (positive for attraction)", "methods_and_checks": ["Plane-wave PAW DFT, on periodic arrays of dislocations 1 to 4 nm apart. PBEsol relaxed the structures, or RPBE those of Fe, Co and Ni, and the other methods are single points. This kind of calculation narrowly missed its check against measurements. r²SCAN gave 9 of 13 bindings within a factor of 1.5 (median error 18%), while H in Al, N in Fe, O in Ta and Ag in Al were 36 to 70% too weak. Differences between like cases had 13 of 16 signs right, but a median error of 53%, where 50% was allowed. That covers only the hosts Al, Fe, Ni, Cu, Ag, Ta and W."], "members": [{"member": "1/2⟨111⟩ edge dislocation", "PBEsol": 1.23, "r²SCAN": 1.06, "RPBE": 1.17}, {"member": "1/2⟨111⟩ screw dislocation", "PBEsol": 0.43, "r²SCAN": 0.29, "RPBE": 0.4}, {"member": "1/2⟨111⟩ 71° mixed dislocation", "PBEsol": 1.22, "r²SCAN": 1.09, "RPBE": 1.17}], "agreement": {"margin": 0.03, "all methods": {"on_each_member's_sign": {"agree": 3, "disagree": 0}, "on_each_pair's_order": {"agree": 2, "disagree": 0, "too_close_to_tell": 1}}, "r²SCAN against PBEsol": {"on_each_member's_sign": {"agree": 3, "disagree": 0}, "on_each_pair's_order": {"agree": 2, "disagree": 0, "too_close_to_tell": 1}, "mean_difference": -0.147, "mean_absolute_difference_as_percent_of_the_mean_size": 15.3, "mean_absolute_difference_in_changes_between_members_as_percent_of_their_mean_size": 5.0}, "RPBE against PBEsol": {"on_each_member's_sign": {"agree": 3, "disagree": 0}, "on_each_pair's_order": {"agree": 2, "disagree": 0, "too_close_to_tell": 1}, "mean_difference": -0.0467, "mean_absolute_difference_as_percent_of_the_mean_size": 4.9, "mean_absolute_difference_in_changes_between_members_as_percent_of_their_mean_size": 3.8}}}]}